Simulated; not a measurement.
{"material": "Fm-3m NiO(100) on I-42d MgSiAs₂(001)", "family": "junctions of semiconductors and insulators", "design": {"substrate": "MgSiAs2", "film": "NiO", "fit": 1}, "method": "One abrupt interface between two stoichiometric slabs in vacuum, at 0 K, with the film strained to the substrate. Indices are on the axes of each space group's standard setting. Each crystal was relaxed beforehand in r²SCAN+rVV10 in VASP. The learned potential PET-MAD ranked its faces and endings, and with D3 chose the arrangement, and but for magnetic metals and some other magnets set the film's thinning and inner displacements and each slab's far face, which DFT holds as they are. r²SCAN+rVV10 in our DFT code (PAW, 480 eV, dipole correction) relaxed up to 6 Å on each side of the interface, and the same atoms of each slab alone, for up to three pairs of endings. The values are those of the pair with the highest work of separation less the cost of its two cuts, which is the potential's less what the bare slabs gain in DFT. Band edges are those of the unstrained bulk crystals in HSE06, plus any spin–orbit shift from r²SCAN in VASP, lined up by the atoms' potentials in each slab's middle, and followed to the interface along any field there.", "check_against_measurements": {"summary": "The valence offsets were compared with published measurements on 103 pairs, whatever face was measured, and the conduction offsets on 40, many of them derived from measured gaps. They were 0.91 and 0.93 eV off (root mean square). Half of the valence offsets were within 0.38 eV, but 19 missed by over 1 eV, and the worst by 3.9 eV. Sorted afterwards, those with a face that is said to be made neutral by a partly filled plane, or with a warning of a field, did no better than predicting no change, and those with a gap of over 6 eV were about 1.2 eV off. The work and the dipole are unchecked. About a fifth of the library was added after this comparison: most of its magnets, ordered alloys and semimetals, every crystal of over 24 atoms, and those with Pr, Nd or a noble gas.", "properties": {"valence offset": {"bar": "missed, with a mean error in a change of 0.92 eV, against a bar of 0.35 and 1.76 for predicting no change", "least_change_taken_as_resolved": "0.95 eV"}, "conduction offset": {"bar": "missed, with a mean error in a change of 0.70 eV, against a bar of 0.35 and 1.42 for predicting no change", "least_change_taken_as_resolved": "0.95 eV"}}}, "known_limit": "Our DFT code often warns that a k-mesh, which is shifted off Γ, lacks the crystal's symmetry. For 107 bulk crystals with that warning, the HSE06 gaps were within 0.1 eV of VASP's. Its effect on the slabs is untested.", "warnings": ["HSE06 can miss a magnet's gap by over 1 eV. It makes those of iron(III)'s and chromium(III)'s oxides too wide, and those of manganese(II)'s compounds too narrow.", "Nothing tests how far the two crystals would react in time, or whether this interface could be grown. Other faces, endings or oxygen contents can give very different values."], "caution": "Some of these results are doubtful; see the notes after them.", "substrate": {"formula": "MgSiAs2", "space_group": "I-42d", "lattice_lengths_A": [5.901, 5.901, 10.67], "face": "(001)", "cells_in_the_ending": 1, "outer_planes_before_relaxing": "As, MgSi at 1.3 Å, As₂ at 2.7 Å (the cut goes through a plane of As₂, and leaves it partly filled, with As)", "on_the_relaxed_bare_face": "each element's outermost atom lies at a depth of 0.0 Å for As, 1.3 Å for Mg and 1.6 Å for Si", "hse06_gap_eV": 1.76, "r2scan_rvv10_gap_without_spin_orbit_coupling_eV": 1.47, "spin_orbit_coupling_included": true, "bare_ionisation_energy_eV": 5.82, "bare_electron_affinity_eV": 4.07}, "film": {"formula": "NiO", "space_group": "Fm-3m", "lattice_lengths_A": [4.149, 4.149, 4.149], "face": "(100)", "cells_in_the_ending": 1, "outer_planes_before_relaxing": "Ni₂O₂, Ni₂O₂ at 2.1 Å", "on_the_relaxed_bare_face": "each element's outermost atom lies at a depth of 0.0 Å for O and 0.0 Å for Ni", "space_group_note": "The group is that without the spins. The cell was relaxed in a magnetic order of lower symmetry.", "note": "The lattice lengths are the unstrained crystal's, and the bare levels the strained film's.", "hse06_gap_eV": 4.63, "r2scan_rvv10_gap_without_spin_orbit_coupling_eV": 2.4, "spin_orbit_coupling_included": false, "bare_ionisation_energy_eV": 6.07, "bare_electron_affinity_eV": 1.44}, "fit": "2 cells of NiO(100) on 1 of MgSiAs₂(001), with [011] along [100], in 34.8 Å² and 108 atoms; the film is strained by +0.7% and +0.5% in the plane and −0.1% along its normal", "values": {"valence_offset_eV": -1.33, "conduction_offset_eV": 1.54, "work_of_separation_J_per_m2": 1.0, "shortest_distance_across_A": 2.02, "interface_dipole_eV": -1.08, "alignment": "straddling (type I), with the lower conduction edge in MgSiAs₂ and the higher valence edge in MgSiAs₂"}, "standard_errors": {}, "definitions": {"valence_offset_eV": "The film's valence edge less the substrate's.", "conduction_offset_eV": "The film's conduction edge less the substrate's.", "work_of_separation_J_per_m2": "The energy to part the interface into two relaxed slabs, with the film still strained.", "shortest_distance_across_A": "The shortest distance between an atom of the substrate and one of the film.", "interface_dipole_eV": "How far joining raises the film's levels against the substrate's, from where a common vacuum level puts them."}, "search": ["the learned potential PET-MAD, with D3's dispersion, relaxed 32 placings, and has a work of separation of 0.45 J/m² for this one", "MgSiAs₂ ends, before relaxing and in one cell of its face, in As, MgSi at 1.3 Å, As₂ at 2.7 Å (the cut goes through a plane of As₂, and leaves it partly filled, with As)", "NiO ends, before relaxing and in one cell of its face, in Ni₂O₂, Ni₂O₂ at 2.1 Å", "the potential has no spin, and was given Mg in place of Ni"], "other_endings": [], "bonding": "shortest distance across 2.02 Å (O–Mg, the film's atom first); contacts within 1.17 times their covalent radii and 0.7 Å of both atoms' shortest: O–Mg 2.9 per nm² at 2.02 Å, Ni–As 2.9 per nm² at 2.41 Å", "magnetism": ["bulk NiO is antiferromagnetic, with 1.6 µB on Ni, which came lowest from 3 collinear starts in VASP's r²SCAN before it was relaxed, by 170 meV for each magnetic atom; longer and non-collinear orders weren't tried, and the real crystal's may differ", "in our DFT code's spheres, which differ from VASP's, its magnetic atoms nearest the interface have 1.5 to 1.6 µB on Ni, against 1.6 µB on Ni at the bare face; inside the slab they have 1.6 µB on Ni", "NiO's cells are counted as magnetic ones, and its slab's moments needn't cancel", "with spins started as in the bulk, the joined cell has 0.0 µB, and its parts 0.0"], "moments_of_the_structures_atoms_bohr_magnetons": [0.0, -0.0, -0.0, 0.0, 0.0, 0.0, 0.0, 0.0, 0.0, 0.0, -0.0, 0.0, 0.0, 0.0, 0.0, 0.0, 0.0, 0.0, 0.0, 0.0, 0.0, 0.0, -0.0, 0.0, 0.0, 0.0, 0.0, 0.0, 0.0, 0.0, 0.01, 0.01, 0.02, -0.0, 0.0, 0.01, 1.57, 0.06, -1.57, -0.06, 1.58, -0.03, -1.58, 0.03, 1.57, 0.0, -1.57, -0.0, 1.57, -0.0, -1.57, 0.0, 1.57, 0.0, -1.57, 0.0, 1.57, 0.0, -1.57, -0.0, 1.56, -0.01, -1.57, -0.02, 1.56, 0.03, -1.56, -0.03, 1.55, -0.03, -1.51, 0.06, 1.57, 0.06, -1.57, -0.06, 1.58, -0.03, -1.58, 0.03, 1.57, 0.0, -1.57, -0.0, 1.57, -0.0, -1.57, 0.0, 1.57, -0.0, -1.57, 0.0, 1.57, 0.0, -1.57, 0.0, 1.56, -0.01, -1.57, 0.01, 1.55, -0.01, -1.56, -0.03, 1.48, -0.06, -1.52, 0.06], "structure": {"cell_A": [[5.901, 0.0, 0.0], [0.0, 5.901, 0.0], [0.0, 0.0, 57.6]], "symbols": "As Mg Si As As Mg Si As As Mg Si As As Mg Si As As Mg Si As As Mg Si As As Mg Si As As Mg Si As As Mg Si As Ni O Ni O Ni O Ni O Ni O Ni O Ni O Ni O Ni O Ni O Ni O Ni O Ni O Ni O Ni O Ni O Ni O Ni O Ni O Ni O Ni O Ni O Ni O Ni O Ni O Ni O Ni O Ni O Ni O Ni O Ni O Ni O Ni O Ni O Ni O Ni O", "substrate_atoms": 36, "positions_from_the_learned_potential_A": [[1.15, 3.68, 7.28], [0.34, 5.65, 8.7], [2.47, 3.3, 8.98], [1.7, 1.44, 10.14], [4.2, 4.5, 10.04], [5.84, 2.93, 11.39], [2.97, 0.0, 11.51], [4.43, 1.27, 12.83], [1.45, 4.61, 12.77], [2.95, 2.95, 14.13], [0.0, 0.0, 14.13], [4.64, 4.43, 15.46], [1.26, 1.48, 15.46], [2.95, 0.0, 16.8], [0.0, 2.95, 16.8], [1.48, 4.21, 18.13], [4.43, 1.69, 18.13], [0.0, 0.0, 19.46], [2.95, 2.95, 19.46], [1.69, 1.48, 20.8], [4.21, 4.43, 20.8], [0.0, 2.95, 22.13], [2.95, 0.0, 22.13], [4.43, 1.26, 23.46], [1.48, 4.64, 23.46], [2.95, 2.95, 24.8], [0.0, 0.0, 24.8], [4.59, 4.48, 26.19], [1.28, 1.47, 26.1], [2.91, 0.1, 27.59], [0.06, 2.99, 27.39], [1.63, 4.07, 28.75], [4.7, 1.65, 28.93], [5.54, 5.23, 29.91], [2.4, 2.18, 29.98], [4.39, 3.04, 30.96], [2.19, 2.1, 50.3], [0.72, 0.63, 50.32], [2.19, 5.05, 50.3], [0.72, 3.58, 50.32], [0.72, 0.63, 48.21], [2.19, 5.05, 48.19], [0.72, 3.58, 48.21], [2.19, 2.1, 48.19], [2.19, 5.05, 46.11], [0.72, 3.58, 46.1], [2.19, 2.1, 46.12], [0.72, 0.63, 46.1], [0.72, 3.58, 44.01], [2.2, 2.1, 44.01], [0.72, 0.63, 44.01], [2.2, 5.05, 44.01], [2.2, 2.1, 41.94], [0.72, 0.62, 41.94], [2.2, 5.05, 41.94], [0.72, 3.57, 41.94], [0.72, 0.62, 39.87], [2.2, 5.04, 39.87], [0.72, 3.57, 39.87], [2.2, 2.09, 39.87], [2.19, 5.04, 37.76], [0.72, 3.56, 37.79], [2.19, 2.09, 37.76], [0.72, 0.62, 37.79], [0.71, 3.56, 35.65], [2.19, 2.09, 35.69], [0.71, 0.62, 35.65], [2.19, 5.04, 35.7], [2.19, 2.09, 33.54], [0.71, 0.61, 33.55], [2.18, 5.05, 33.59], [0.72, 3.57, 33.58], [5.14, 2.1, 50.3], [3.67, 0.63, 50.32], [5.14, 5.05, 50.3], [3.67, 3.58, 50.32], [3.67, 0.63, 48.21], [5.14, 5.05, 48.19], [3.67, 3.58, 48.21], [5.14, 2.1, 48.19], [5.14, 5.05, 46.11], [3.67, 3.58, 46.1], [5.14, 2.1, 46.12], [3.67, 0.63, 46.1], [3.67, 3.58, 44.01], [5.15, 2.1, 44.01], [3.67, 0.63, 44.01], [5.15, 5.05, 44.01], [5.15, 2.1, 41.94], [3.67, 0.62, 41.94], [5.15, 5.05, 41.94], [3.67, 3.57, 41.94], [3.67, 0.62, 39.87], [5.15, 5.04, 39.87], [3.67, 3.57, 39.87], [5.15, 2.09, 39.87], [5.14, 5.04, 37.76], [3.67, 3.57, 37.79], [5.14, 2.09, 37.75], [3.67, 0.62, 37.79], [3.66, 3.56, 35.66], [5.14, 2.09, 35.68], [3.67, 0.62, 35.66], [5.14, 5.04, 35.69], [5.14, 2.08, 33.49], [3.66, 0.61, 33.58], [5.14, 5.04, 33.6], [3.65, 3.59, 33.61]], "relaxed_positions_A": [[1.15, 3.68, 7.28], [0.34, 5.65, 8.7], [2.47, 3.3, 8.98], [1.7, 1.44, 10.14], [4.2, 4.5, 10.04], [5.84, 2.93, 11.39], [2.97, 0.0, 11.51], [4.43, 1.27, 12.83], [1.45, 4.61, 12.77], [2.95, 2.95, 14.13], [0.0, 0.0, 14.13], [4.64, 4.43, 15.46], [1.26, 1.48, 15.46], [2.95, 0.0, 16.8], [0.0, 2.95, 16.8], [1.48, 4.21, 18.13], [4.43, 1.69, 18.13], [0.0, 0.0, 19.46], [2.95, 2.95, 19.46], [1.69, 1.48, 20.8], [4.21, 4.43, 20.8], [0.0, 2.95, 22.13], [2.95, 0.0, 22.13], [4.43, 1.26, 23.46], [1.48, 4.64, 23.46], [2.95, 2.95, 24.8], [0.0, 0.0, 24.8], [4.61, 4.46, 26.18], [1.29, 1.49, 26.2], [2.93, -0.01, 27.66], [0.04, 3.04, 27.53], [1.49, 4.21, 29.04], [4.67, 1.58, 28.97], [6.43, 6.37, 30.82], [2.47, 2.33, 30.12], [4.51, 3.06, 30.99], [2.1, 2.05, 49.86], [0.62, 0.57, 49.87], [2.1, 5.0, 49.86], [0.62, 3.53, 49.87], [0.62, 0.58, 47.77], [2.09, 5.0, 47.75], [0.62, 3.53, 47.77], [2.1, 2.05, 47.75], [2.1, 5.0, 45.67], [0.62, 3.53, 45.65], [2.1, 2.05, 45.67], [0.62, 0.58, 45.65], [0.62, 3.53, 43.57], [2.1, 2.05, 43.57], [0.62, 0.58, 43.57], [2.1, 5.0, 43.57], [2.1, 2.05, 41.5], [0.62, 0.57, 41.5], [2.1, 5.0, 41.5], [0.62, 3.52, 41.5], [0.62, 0.57, 39.42], [2.1, 4.99, 39.42], [0.62, 3.52, 39.42], [2.1, 2.04, 39.42], [2.09, 4.98, 37.36], [0.62, 3.51, 37.36], [2.09, 2.03, 37.35], [0.62, 0.56, 37.35], [0.61, 3.48, 35.27], [2.07, 1.99, 35.26], [0.61, 0.54, 35.27], [2.07, 4.99, 35.3], [2.11, 2.0, 33.16], [0.6, 0.45, 32.85], [2.09, 4.92, 33.25], [0.64, 3.47, 33.27], [5.05, 2.05, 49.86], [3.57, 0.57, 49.87], [5.05, 5.0, 49.86], [3.57, 3.53, 49.87], [3.57, 0.58, 47.77], [5.05, 5.0, 47.75], [3.57, 3.53, 47.77], [5.05, 2.05, 47.75], [5.05, 5.0, 45.67], [3.57, 3.53, 45.65], [5.05, 2.05, 45.67], [3.57, 0.58, 45.65], [3.57, 3.53, 43.57], [5.05, 2.05, 43.57], [3.57, 0.58, 43.57], [5.05, 5.0, 43.57], [5.05, 2.05, 41.5], [3.57, 0.57, 41.5], [5.05, 5.0, 41.5], [3.57, 3.52, 41.5], [3.57, 0.57, 39.42], [5.05, 4.99, 39.42], [3.57, 3.52, 39.42], [5.05, 2.04, 39.42], [5.05, 4.98, 37.35], [3.57, 3.51, 37.36], [5.05, 2.03, 37.35], [3.57, 0.56, 37.36], [3.57, 3.48, 35.33], [5.06, 1.98, 35.27], [3.57, 0.54, 35.27], [5.06, 4.99, 35.28], [5.0, 2.02, 33.1], [3.54, 0.49, 33.25], [5.0, 4.91, 33.2], [3.52, 3.5, 33.38]], "largest_force_eV_per_A": 0.043}, "notes_on_the_results": {"warnings": ["MgSiAs₂'s bare levels, and so the dipole, are those of its partly filled plane, and may be far from a real surface's. So may the line-up, where the crystals hardly bond.", "The joined cell has rearranged, moving an atom of As in MgSiAs₂ by 1.5 Å, and another search could end elsewhere.", "The crystals have begun to react or mix, and the values include that. These atoms have lost at least half of their shortest bonds to their own crystal, and are bonded to the other: 1 As of MgSiAs₂ (from Mg to Ni)."]}, "run_times": ["structure search with the learned potential PET-MAD and D3 (108 atoms): 168 s on 16 vCPUs (Intel Xeon).", "r²SCAN+rVV10 potentials and edges of a bulk crystal in our DFT code, 2 runs (4 to 8 atoms): 7 to 14 s each on 16 vCPUs (AMD EPYC, Intel Xeon).", "HSE06 band edges of a bulk crystal in our DFT code, 2 runs (4 to 8 atoms): 9 to 16 s each on 16 vCPUs (AMD EPYC).", "r²SCAN+rVV10 relaxation of a slab in our DFT code, 4 runs (36 to 108 atoms): 54 to 3,925 s each on 16 vCPUs (AMD EPYC, Intel Xeon).", "r²SCAN+rVV10 single point of a slab in our DFT code, 3 runs (36 to 108 atoms): 16 to 307 s each on 16 vCPUs (AMD EPYC)."]}